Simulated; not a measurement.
{"title": "Ordered monolayers of R–COOH (R = phenyl) on bare WC(0001), ending in W", "method": "Plane-wave PAW DFT in VASP 6.6.1, at 0 K with no vibrations. rev-vdW-DF2 relaxed the structures, and r²SCAN+rVV10, optB88-vdW and BEEF-vdW are single points on those. The three vdW-DFs use VASP's recommended PAW datasets at 500 eV, and r²SCAN+rVV10 harder ones at 600 eV. The single points have real-space projectors, a dipole correction and on a metal a finer mesh of k-points than the relaxations. Smearing is Gaussian, of 0.15 eV on a metal and otherwise 0.03, and energies are extrapolated to none. At each density, rigid molecules with extended chains were packed from random starts, the learned potential PET-MAD-S with D3 relaxed and varied the best of those, and DFT relaxed the lowest few. The free molecule is the lowest of up to four conformers, with its chain extended. A second search on the potential began from the lowest arrangements of the heads and their protons that it had found with ethyl tails. Further searches started with a ring lying flat on the face, and at each density also with an upright molecule beside it. That one had to stay bound to the face.", "known_errors": "This kind of calculation missed our marks against measured monolayers, each of which was compared at its measured density, or else at the one with the lowest energy per molecule. For 33 layers the change of work function was off by 0.5 to 0.6 eV (69 to 87%, by the functional), mostly too negative, which is about as poor as guessing one value. Only 8 of those were measured from a clean face, and there rev-vdW-DF2 was off by 0.4 eV (56%). The tilts of 22 were off by 23° (109%), mostly too large. The thicknesses of 13 were off by 18%, and the densities of 18 by 19%, both mostly too small. The energies are unchecked. A second, harder search of 55 random layers found a packing over 0.1 eV lower for 3 of them, by up to 0.3 eV (16%). It moved their changes of work function, which depend strongly on the packing, by about 0.14 eV (12%) on average, and by up to 1.6 eV. Finer k-points moved 16 layers' energies by at most 0.02 eV (0.3% on average). The layer is a perfect crystal with at most three molecules in its cell, on a flat face. So small a cell can space the heads unevenly, which overstates a layer's crowding. A real layer has disordered chains, domains and pinholes, and may rebuild the face, as thiolates do on Cu, Ag and Au by binding adatoms. The search started from the stated form of the head, with acidic protons free to move, so another form may be lower. No barrier to forming the layer, or to its falling apart, was calculated. The energies leave out the entropy that a gas loses on binding, and any solvent, so they don't by themselves say which density forms. ", "face": {"name": "bare WC(0001), ending in W", "made": "The slab was cut from the bulk crystal, with 7 atomic layers, and W outermost on both sides. The lowest 3 are held at the bulk's places. It keeps the lattice constants of r²SCAN+rVV10, and was relaxed again in each layer's own cell."}, "molecule": {"formula": "C₇H₆O₂", "smiles": "OC(=O)c1ccccc1", "R": "phenyl"}, "equation": "R–COOH → RCOO* + ½ H₂", "notation": "* marks what is on the face, and a negative energy is downhill from the clean face and the gas. A tilt is from the face's normal, and the thickness runs from the clean face's highest atom to each molecule's highest, both other than H, and is averaged over the cell's molecules. The change of work function is that of the vacuum level over the face, against that under the slab.", "layers": [{"molecules_per_nm²": 4.55, "area_per_molecule_Å²": 22.0, "molecules_in_the_cell": 2, "k_points": "5×8", "energy_of_the_equation_per_molecule_eV": {"rev-vdW-DF2": -2.39, "r²SCAN+rVV10": -2.41, "optB88-vdW": -2.63, "BEEF-vdW": -1.98}, "energy_per_area_in_rev-vdW-DF2_eV_per_nm²": -10.9, "change_of_work_function_eV": {"rev-vdW-DF2": -1.86, "r²SCAN+rVV10": -2.07, "optB88-vdW": -1.82, "BEEF-vdW": -1.78}, "work_function_of_the_clean_slab_eV": {"rev-vdW-DF2": 5.12, "r²SCAN+rVV10": 5.15, "optB88-vdW": 5.1, "BEEF-vdW": 5.11}, "tilt_of_each_tail_degrees": [10, 10], "thickness_Å": 6.9, "each_molecule's_bonds_to_the_face_Å": ["O–W 2.10, O–W 2.10", "O–W 2.09, O–W 2.10"], "packings_relaxed_with_the_potential": 240, "DFT's_other_packings_above_it_eV_per_molecule": [0.08, 0.11, 0.12, 0.25]}, {"molecules_per_nm²": 3.9, "area_per_molecule_Å²": 25.6, "molecules_in_the_cell": 2, "k_points": "4×8", "energy_of_the_equation_per_molecule_eV": {"rev-vdW-DF2": -2.8, "r²SCAN+rVV10": -2.85, "optB88-vdW": -2.87, "BEEF-vdW": -1.97}, "energy_per_area_in_rev-vdW-DF2_eV_per_nm²": -10.9, "change_of_work_function_eV": {"rev-vdW-DF2": -1.43, "r²SCAN+rVV10": -1.63, "optB88-vdW": -1.4, "BEEF-vdW": -1.34}, "work_function_of_the_clean_slab_eV": {"rev-vdW-DF2": 5.12, "r²SCAN+rVV10": 5.15, "optB88-vdW": 5.1, "BEEF-vdW": 5.11}, "tilt_of_each_tail_degrees": [15, 66], "thickness_Å": 5.3, "each_molecule's_bonds_to_the_face_Å": ["O–W 2.06, O–W 2.11", "O–W 2.02, O–W 2.04, C–W 2.28, C–W 2.38, C–W 2.39, C–W 2.41, C–W 2.47, C–W 2.49, C–W 2.51, C–W 2.58"], "packings_relaxed_with_the_potential": 236, "DFT's_other_packings_above_it_eV_per_molecule": [0.52, 0.58], "doubts": ["Some of these results are doubtful; see the notes after them."], "notes_on_the_results": {"doubts": ["A carboxylate has bent over, and binds through its carbon too, with two single C–O bonds. Its dipole is unlike the upright form's.", "A ring has leant over, and binds the metal through its own carbons, so its values are unlike an upright layer's, which in BEEF-vdW is often the lower."]}}, {"molecules_per_nm²": 3.42, "area_per_molecule_Å²": 29.3, "molecules_in_the_cell": 2, "k_points": "4×7", "energy_of_the_equation_per_molecule_eV": {"rev-vdW-DF2": -3.13, "r²SCAN+rVV10": -3.2, "optB88-vdW": -3.11, "BEEF-vdW": -2.19}, "energy_per_area_in_rev-vdW-DF2_eV_per_nm²": -10.7, "change_of_work_function_eV": {"rev-vdW-DF2": -1.16, "r²SCAN+rVV10": -1.37, "optB88-vdW": -1.12, "BEEF-vdW": -1.07}, "work_function_of_the_clean_slab_eV": {"rev-vdW-DF2": 5.1, "r²SCAN+rVV10": 5.15, "optB88-vdW": 5.08, "BEEF-vdW": 5.1}, "tilt_of_each_tail_degrees": [86, 9], "thickness_Å": 4.6, "each_molecule's_bonds_to_the_face_Å": ["O–W 2.05, O–W 2.07, C–W 2.19, C–W 2.28, C–W 2.32, C–W 2.40, C–W 2.50, C–W 2.51, C–W 2.51, C–W 2.53, C–W 2.55, C–W 2.57, C–W 2.69, C–W 2.77", "O–W 2.07, O–W 2.09"], "packings_relaxed_with_the_potential": 205, "doubts": ["Some of these results are doubtful; see the notes after them."], "notes_on_the_results": {"doubts": ["A carboxylate has bent over, and binds through its carbon too. Its dipole is unlike the upright form's.", "A ring has leant over, and binds the metal through its own carbons, so its values are unlike an upright layer's, which in BEEF-vdW is often the lower."]}}], "between_the_densities": {"molecules_per_nm²_with_the_lowest_energy_per_molecule": {"rev-vdW-DF2": 3.42, "r²SCAN+rVV10": 3.42, "optB88-vdW": 3.42, "BEEF-vdW": 3.42}, "one_density_is_within_0.05_eV_of_the_lowest_in_every_method": true, "energy_of_each_added_molecule_eV": {"from 3.42 to 3.90 per nm²": {"rev-vdW-DF2": -0.5, "r²SCAN+rVV10": -0.4, "optB88-vdW": -1.2, "BEEF-vdW": -0.4}, "from 3.90 to 4.55 per nm²": {"rev-vdW-DF2": 0.1, "r²SCAN+rVV10": 0.2, "optB88-vdW": -1.2, "BEEF-vdW": -2.0}}, "note": "An added molecule's energy is a small difference between two layers, which magnifies their errors several times."}, "structure_of_one_layer": {"molecules_per_nm²": 3.9, "cell_Å": [[-7.553, -7.268, 0.0], [2.518, -4.361, 0.0], [0.0, 0.0, 36.0]], "atoms_Å": ["W -5.04 -8.72 1.00 held", "C -3.36 -8.72 2.42 held", "W -5.04 -8.72 3.83 held", "C -3.36 -8.72 5.26", "W -5.04 -8.72 6.69", "C -3.36 -8.72 8.14", "W -5.02 -8.73 9.54", "W -2.52 -7.27 1.00 held", "C -0.84 -7.27 2.42 held", "W -2.52 -7.27 3.83 held", "C -0.84 -7.27 5.26", "W -2.52 -7.27 6.69", "C -0.85 -7.26 8.11", "W -2.47 -7.26 9.54", "W -5.04 -5.81 1.00 held", "C -3.36 -5.81 2.42 held", "W -5.04 -5.81 3.83 held", "C -3.36 -5.82 5.26", "W -5.04 -5.81 6.70", "C -3.37 -5.82 8.14", "W -5.04 -5.83 9.55", "W 0.00 -5.81 1.00 held", "C -0.84 -1.45 2.42 held", "W 0.00 -5.81 3.83 held", "C -0.84 -1.45 5.26", "W 0.00 -5.81 6.67", "C -0.83 -1.44 8.11", "W -0.03 -5.81 9.49", "W -2.52 -4.36 1.00 held", "C -0.84 -4.36 2.42 held", "W -2.52 -4.36 3.83 held", "C -0.84 -4.36 5.25", "W -2.52 -4.37 6.68", "C -0.83 -4.35 8.10", "W -2.50 -4.35 9.47", "W 0.00 -2.91 1.00 held", "C 1.68 -2.91 2.42 held", "W 0.00 -2.91 3.83 held", "C 1.68 -2.90 5.26", "W 0.00 -2.91 6.67", "C 1.68 -2.90 8.11", "W -0.02 -2.90 9.52", "W 0.00 0.00 1.00 held", "C -5.87 -7.27 2.42 held", "W 0.00 0.00 3.83 held", "C -5.87 -7.27 5.26", "W 0.00 0.01 6.69", "C -5.88 -7.27 8.15", "W -0.06 0.00 9.55", "O -5.09 -8.43 11.57", "C -5.31 -7.33 12.20", "O -5.24 -6.18 11.62", "C -5.65 -7.39 13.63", "C -5.68 -6.23 14.42", "C -6.02 -6.31 15.77", "C -6.35 -7.54 16.33", "C -6.34 -8.70 15.55", "C -5.98 -8.63 14.21", "H -5.44 -5.27 13.96", "H -6.04 -5.40 16.38", "H -6.63 -7.60 17.39", "H -6.60 -9.67 15.99", "H -5.96 -9.52 13.57", "O 2.23 -4.70 11.55", "C 1.64 -5.92 11.33", "O 2.41 -7.03 11.53", "C 0.20 -6.06 11.74", "C -0.58 -7.27 11.28", "C -1.90 -7.42 11.93", "C -2.34 -6.49 12.89", "C -1.58 -5.38 13.27", "C -0.32 -5.19 12.71", "H 0.05 -8.26 11.42", "H -2.35 -8.42 11.97", "H -3.27 -6.69 13.41", "H -1.95 -4.69 14.03", "H 0.32 -4.37 13.03"]}, "run_times": ["rev-vdW-DF2 relaxation of a molecule in VASP, with the learned potential PET-MAD-S choosing the steps (15 atoms): 346 s on 32 vCPUs (AMD EPYC).", "single points of a molecule in VASP, in rev-vdW-DF2, optB88-vdW, BEEF-vdW (15 atoms): 244 s on 32 vCPUs (AMD EPYC).", "single points of a molecule in VASP, in r²SCAN+rVV10 (15 atoms): 182 s on 32 vCPUs (AMD EPYC).", "rev-vdW-DF2 relaxation of a molecule in VASP, with the learned potential PET-MAD-S choosing the steps (2 atoms): 160 s on 8 vCPUs (AMD EPYC).", "single points of a molecule in VASP, in rev-vdW-DF2, optB88-vdW, BEEF-vdW (2 atoms): 206 s on 8 vCPUs (AMD EPYC).", "single points of a molecule in VASP, in r²SCAN+rVV10 (2 atoms): 183 s on 8 vCPUs (AMD EPYC).", "search over packings with the learned potential PET-MAD-S and D3, 15 runs (62 to 84 atoms): 226 to 1,106 s each on 32 vCPUs (AMD EPYC, Intel Xeon).", "rev-vdW-DF2 relaxation in VASP, with the learned potential PET-MAD-S choosing the steps, 12 runs (56 to 84 atoms): 904 to 2,787 s each on 32 vCPUs (AMD EPYC, Intel Xeon).", "rev-vdW-DF2 relaxation in VASP, with the learned potential PET-MAD-S choosing the steps, 14 runs (28 to 49 atoms): 900 to 3,818 s each on 16 vCPUs (AMD EPYC, Intel Xeon).", "single points in VASP, in rev-vdW-DF2, optB88-vdW, BEEF-vdW, 5 runs (56 to 84 atoms): 2,728 to 4,225 s each on 32 vCPUs (AMD EPYC, Intel Xeon).", "single points in VASP, in rev-vdW-DF2, optB88-vdW, BEEF-vdW, 3 runs (42 to 49 atoms): 3,408 to 4,214 s each on 16 vCPUs (AMD EPYC).", "single points in VASP, in r²SCAN+rVV10, 6 runs (42 to 84 atoms): 2,812 to 5,373 s each on 32 vCPUs (AMD EPYC, Intel Xeon).", "single points in VASP, in rev-vdW-DF2, with spin, 3 runs (70 to 84 atoms): 539 to 872 s each on 32 vCPUs (AMD EPYC, Intel Xeon).", "search over packings with the learned potential PET-MAD-S and D3, 7 runs (38 to 42 atoms): 135 to 339 s each on 16 vCPUs (AMD EPYC, Intel Xeon)."]}